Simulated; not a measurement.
{"material": "P6₃/mmc MnBi(10-10) on F-43m TiPtSn(110)", "family": "metals on semiconductors and insulators", "design": {"substrate": "TiPtSn", "film": "MnBi", "fit": 1}, "method": "One abrupt interface between two stoichiometric slabs in vacuum, at 0 K, with the film strained to the substrate. Indices are on the axes of each space group's standard setting. Each crystal was relaxed beforehand in r²SCAN+rVV10 in VASP. The learned potential PET-MAD ranked its faces and endings, and with D3 chose the arrangement, and but for magnetic metals and some other magnets set the film's thinning and inner displacements and each slab's far face, which DFT holds as they are. r²SCAN+rVV10 in our DFT code (PAW, 480 eV, dipole correction) relaxed up to 6 Å on each side of the interface, and the same atoms of each slab alone, for up to three pairs of endings. The values are those of the pair with the highest work of separation less the cost of its two cuts, which is the potential's less what the bare slabs gain in DFT. Band edges are those of the unstrained bulk crystals in HSE06, plus any spin–orbit shift from r²SCAN in VASP, lined up by the atoms' potentials in each slab's middle, and followed to the interface along any field there.", "check_against_measurements": {"summary": "The barriers were compared with published measurements on 249 pairs, whatever face was measured and with a pair's two barriers related by its measured gap, and were 0.45 eV off for electrons and 0.53 for holes (root mean square), with the largest misses on wide gaps. Their differences between two substrates under one metal beat predicting none, though for electrons only narrowly without the gaps of over 5 eV, but those between two metals on one substrate didn't: they were 0.44 eV off against 0.38, though 70% of those measured at 0.2 eV or more had the right sign. The works were compared with those of 62 pairs, mostly from liquid drops on ceramics or glass and then raised by 28% (the median by which the solid metals' calculated surface energies exceed their liquids' measured surface tensions), and were 0.76 J/m² too high on average, most of all on nitrides, SiC and diamond, and their differences were worse than predicting none (1.04 against 0.54 J/m²). The dipole is unchecked. Where two metals' barriers were calculated to differ by 0.65 eV or more, the measured difference was typically a third of that, so a ranking of metals is the calculation's, and may not hold in real contacts. The 25 electron barriers that were calculated at 0.6 eV or less, with 1.5 eV or more for holes, were 0.5 eV too low on average. About a fifth of the library was added after this comparison: most of its magnets, ordered alloys and semimetals, every crystal of over 24 atoms, and those with Pr, Nd or a noble gas. Eleven electron barriers with those metals, seven of them Cr's, were then 0.77 eV off, or 0.43 without Cr on BN, which was 2.2 eV too low. Three more were stopped unfinished.", "properties": {"electron barrier": {"bar": "missed, with an error in a change of substrate of 0.63 eV, against a bar of 0.40 and 1.31 for predicting no change", "least_change_taken_as_resolved": "0.65 eV"}, "hole barrier": {"bar": "missed, with an error in a change of substrate of 0.80 eV, against a bar of 0.40 and 1.71 for predicting no change", "least_change_taken_as_resolved": "0.8 eV"}}, "failed": {"a barrier's change between two metals on one substrate": "an error of 0.44 eV, against a bar of 0.40 and 0.38 for predicting no change", "work of separation": "an error in a change of 1.04 J/m², against a bar of 0.45 and 0.54 for predicting no change"}}, "known_limit": "Against measurements of liquid metals on crystals with a gap, this method's works of separation did worse than predicting no change. They are those of ideal, clean faces, and can be many times the measured ones, above all on diamond, SiC and nitrides. Our DFT code often warns that a k-mesh, which is shifted off Γ, lacks the crystal's symmetry. For 107 bulk crystals with that warning, the HSE06 gaps were within 0.1 eV of VASP's. Its effect on the slabs is untested.", "warnings": ["r²SCAN often makes a magnetic metal's moments too large, as it may MnBi's.", "Nothing tests how far the two crystals would react in time, or whether this interface could be grown. Other faces, endings or oxygen contents can give very different values."], "caution": "Some of these results are doubtful; see the notes after them.", "substrate": {"formula": "TiPtSn", "space_group": "F-43m", "lattice_lengths_A": [6.178, 6.178, 6.178], "face": "(110)", "cells_in_the_ending": 1, "outer_planes_before_relaxing": "TiPtSn, TiPtSn at 2.2 Å", "on_the_relaxed_bare_face": "each element's outermost atom lies at a depth of 0.0 Å for Sn, 0.4 Å for Ti and 0.4 Å for Pt", "hse06_gap_eV": 1.21, "r2scan_rvv10_gap_without_spin_orbit_coupling_eV": 0.99, "spin_orbit_coupling_included": true, "bare_ionisation_energy_eV": 4.86, "bare_electron_affinity_eV": 3.65}, "film": {"formula": "MnBi", "space_group": "P6_3/mmc", "lattice_lengths_A": [4.28, 4.28, 5.998], "face": "(10-10)", "cells_in_the_ending": 1, "outer_planes_before_relaxing": "Bi, Mn₂ at 1.2 Å, Bi at 2.5 Å", "on_the_relaxed_bare_face": "each element's outermost atom lies at a depth of 0.0 Å for Bi and 1.2 Å for Mn", "note": "The lattice lengths are the unstrained crystal's, and the bare levels the strained film's.", "bare_work_function_eV": 4.42}, "fit": "1 cell of MnBi(10-10) on 1 of TiPtSn(110), with [1-210] along [1-10], in 27.0 Å² and 49 atoms; the film is strained by +3.0% and +2.1% in the plane and −2.8% along its normal", "values": {"electron_barrier_eV": 0.78, "hole_barrier_eV": 0.43, "work_of_separation_J_per_m2": 2.15, "shortest_distance_across_A": 2.79, "interface_dipole_eV": -0.01}, "standard_errors": {}, "definitions": {"electron_barrier_eV": "The substrate's conduction edge less the Fermi level.", "hole_barrier_eV": "The Fermi level less the substrate's valence edge.", "work_of_separation_J_per_m2": "The energy to part the interface into two relaxed slabs, with the film still strained.", "shortest_distance_across_A": "The shortest distance between an atom of the substrate and one of the film.", "interface_dipole_eV": "How far joining raises the film's levels against the substrate's, from where a common vacuum level puts them."}, "search": ["the learned potential PET-MAD, with D3's dispersion, relaxed 32 placings, and has a work of separation of 2.62 J/m² for this one", "TiPtSn ends, before relaxing and in one cell of its face, in TiPtSn, TiPtSn at 2.2 Å", "MnBi ends, before relaxing and in one cell of its face, in Bi, Mn₂ at 1.2 Å, Bi at 2.5 Å", "the potential has no spin, and was given Ti in place of Mn", "in the search, magnetic MnBi kept its bulk's structure throughout"], "other_endings": [], "bonding": "shortest distance across 2.79 Å (Bi–Pt, the film's atom first); contacts within 1.17 times their covalent radii and 0.7 Å of both atoms' shortest: Bi–Pt 3.7 per nm² at 2.79 Å, Mn–Sn 7.4 per nm² at 2.86–2.96 Å, Bi–Ti 7.4 per nm² at 2.99–3.00 Å, Mn–Ti 7.4 per nm² at 3.07–3.35 Å", "magnetism": ["bulk MnBi is ferromagnetic, with 4.0 µB on Mn and 3.9 µB for each formula unit, which came lowest from 6 collinear starts in VASP's r²SCAN before it was relaxed, by 113 meV for each magnetic atom; longer and non-collinear orders weren't tried, and the real crystal's may differ", "in our DFT code's spheres, which differ from VASP's, its magnetic atoms nearest the interface have 4.0 to 4.1 µB on Mn, against 4.2 µB on Mn at the bare face; inside the slab they have 4.1 µB on Mn", "with spins started as in the bulk, the joined cell has 31.7 µB, and its parts 32.0"], "moments_of_the_structures_atoms_bohr_magnetons": [-0.0, 0.0, 0.0, 0.0, 0.0, 0.0, 0.0, -0.0, -0.0, -0.0, -0.0, -0.0, -0.0, -0.0, -0.0, 0.0, 0.0, -0.0, -0.0, 0.0, 0.0, -0.0, 0.0, -0.0, 0.0, 0.0, -0.0, -0.01, -0.0, -0.0, 0.04, 0.01, -0.04, -0.28, 4.24, 4.24, -0.16, -0.16, 4.13, 4.13, -0.17, -0.16, 4.13, 4.15, -0.19, -0.17, 4.1, 4.0, -0.08], "structure": {"cell_A": [[4.369, 0.0, 0.0], [0.0, 6.178, 0.0], [0.0, 0.0, 50.4]], "symbols": "Ti Pt Sn Ti Pt Sn Ti Pt Sn Ti Pt Sn Ti Pt Sn Ti Pt Sn Ti Pt Sn Ti Pt Sn Ti Pt Sn Ti Pt Sn Ti Pt Sn Bi Mn Mn Bi Bi Mn Mn Bi Bi Mn Mn Bi Bi Mn Mn Bi", "substrate_atoms": 33, "positions_from_the_learned_potential_A": [[0.0, 6.03, 7.09], [2.19, 4.55, 7.09], [0.0, 2.91, 6.74], [2.19, 3.08, 9.09], [4.37, 1.53, 9.13], [2.18, 0.02, 9.17], [0.0, 6.18, 11.32], [2.18, 4.63, 11.31], [4.37, 3.09, 11.3], [2.18, 3.09, 13.48], [4.37, 1.54, 13.48], [2.18, 0.0, 13.48], [0.0, 6.18, 15.67], [2.18, 4.63, 15.67], [0.0, 3.09, 15.67], [2.18, 3.09, 17.85], [0.0, 1.54, 17.85], [2.18, 0.0, 17.85], [0.0, 0.0, 20.04], [2.18, 4.63, 20.04], [0.0, 3.09, 20.04], [2.18, 3.09, 22.22], [0.0, 1.54, 22.22], [2.18, 0.0, 22.22], [4.37, 0.01, 24.39], [2.18, 4.63, 24.38], [0.0, 3.08, 24.41], [2.19, 3.09, 26.6], [4.36, 1.56, 26.63], [2.18, 0.05, 26.48], [4.37, 6.13, 28.64], [2.19, 4.57, 28.54], [0.0, 3.02, 29.02], [4.37, 3.4, 43.66], [2.18, 4.94, 42.46], [2.18, 1.85, 42.46], [4.37, 0.31, 41.26], [2.18, 3.4, 40.06], [4.37, 4.94, 38.86], [4.37, 1.85, 38.86], [2.18, 0.31, 37.66], [4.37, 3.4, 36.46], [2.18, 4.94, 35.26], [2.18, 1.85, 35.26], [4.37, 0.31, 34.06], [2.18, 3.4, 32.86], [4.37, 4.94, 31.66], [4.37, 1.85, 31.66], [2.18, 0.31, 30.45]], "relaxed_positions_A": [[0.0, 6.03, 7.09], [2.19, 4.55, 7.09], [0.0, 2.91, 6.74], [2.19, 3.08, 9.09], [4.37, 1.53, 9.13], [2.18, 0.02, 9.17], [0.0, 6.18, 11.32], [2.18, 4.63, 11.31], [4.37, 3.09, 11.3], [2.18, 3.09, 13.48], [4.37, 1.54, 13.48], [2.18, 0.0, 13.48], [0.0, 6.18, 15.67], [2.18, 4.63, 15.67], [0.0, 3.09, 15.67], [2.18, 3.09, 17.85], [0.0, 1.54, 17.85], [2.18, 0.0, 17.85], [0.0, 0.0, 20.04], [2.18, 4.63, 20.04], [0.0, 3.09, 20.04], [2.18, 3.09, 22.22], [0.0, 1.54, 22.22], [2.18, 0.0, 22.22], [4.37, 0.01, 24.4], [2.18, 4.64, 24.39], [0.0, 3.1, 24.4], [2.19, 3.1, 26.61], [4.37, 1.57, 26.6], [2.19, 0.05, 26.52], [4.37, 6.16, 28.7], [2.18, 4.63, 28.6], [0.0, 3.02, 28.93], [4.36, 3.3, 43.6], [2.18, 4.84, 42.39], [2.18, 1.75, 42.39], [4.36, 0.21, 41.19], [2.18, 3.3, 39.99], [4.36, 4.84, 38.79], [4.36, 1.75, 38.79], [2.18, 0.21, 37.59], [4.36, 3.3, 36.39], [2.18, 4.84, 35.18], [2.18, 1.75, 35.17], [4.36, 0.18, 33.97], [2.18, 3.31, 32.73], [4.37, 4.67, 31.39], [4.37, 1.79, 31.52], [2.18, 0.24, 30.73]], "largest_force_eV_per_A": 0.033}, "notes_on_the_results": {"warnings": ["Alone, the slab of TiPtSn has states deep in its gap, as a face that isn't fully reconstructed does. Its bare levels, the dipole and the work may therefore be far from a real surface's, and so may the line-up where the crystals hardly bond."]}, "run_times": ["structure search with the learned potential PET-MAD and D3 (49 atoms): 110 s on 16 vCPUs (AMD EPYC).", "r²SCAN+rVV10 potentials and edges of a bulk crystal in our DFT code (3 atoms): 5 s on 16 vCPUs (AMD EPYC).", "HSE06 band edges of a bulk crystal in our DFT code (3 atoms): 8 s on 16 vCPUs (AMD EPYC).", "r²SCAN+rVV10 relaxation of a slab in our DFT code, 3 runs (16 to 49 atoms): 46 to 792 s each on 16 vCPUs (AMD EPYC).", "r²SCAN+rVV10 single point of a slab in our DFT code, 3 runs (16 to 49 atoms): 29 to 250 s each on 16 vCPUs (AMD EPYC, Intel Xeon)."]}